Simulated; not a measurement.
{"series": "Diffusion of N along the Σ5 (310)[001] symmetric tilt boundary of metals", "what_changes": "the host", "about": "These values are gathered from the members' own records, and the series may have further members that aren't given here. A pair of members is compared in the methods that have both. The methods disagree on it if two put it in opposite orders, each by more than any stated margin, and it's otherwise too close to tell if one is within that margin. Signs are counted likewise. A percentage is null where the mean size is within the margin. Agreement between methods doesn't show that they're right.", "quantities": [{"quantity": "activation energy in the easiest direction, in eV", "methods_and_checks": [{"for": ["Al (fcc)", "Cu (fcc)", "Mo (bcc)", "Rh (fcc)", "Ag (fcc)", "Ta (bcc)", "W (bcc)", "Ir (fcc)", "Au (fcc)"], "about": "r²SCAN forms and saddles in the DFT code, from a learned potential's search, with the other methods as single points on those structures, scaled to their own lattices. They're at 0 K, with one defect in a small periodic cell. Each activation energy counts from the lowest state in its own cell, so a boundary that binds the mover can have a higher one than the crystal and still carry more. H, B, C, N and O were made to travel only as interstitials. This sort missed its lab check, of activation energies in metals. Differences between guests in one metal were off by 0.41 eV, or 148% of their measured size. Differences between metals' self-diffusion were off by 0.50 eV, or 54% of their measured size. Most guests' measurements are of the triple product, which includes segregation, and were compared with the route's top over the guest in the perfect crystal. The median of three of our higher-energy boundaries stood for a polycrystal. Each was taken in its easiest direction, though a real polycrystal needs the harder ones too."}, {"for": ["Co (fcc)"], "about": "Each activation energy counts from the lowest state in its own cell, so a boundary that binds the mover can have a higher one than the crystal and still carry more. H, B, C, N and O were made to travel only as interstitials. This sort missed its lab check, of activation energies in metals. Differences between guests in one metal were off by 0.41 eV, or 148% of their measured size. Differences between metals' self-diffusion were off by 0.50 eV, or 54% of their measured size. Most guests' measurements are of the triple product, which includes segregation, and were compared with the route's top over the guest in the perfect crystal. The median of three of our higher-energy boundaries stood for a polycrystal. Each was taken in its easiest direction, though a real polycrystal needs the harder ones too."}], "members": [{"member": "Al (fcc)", "r²SCAN": 0.76, "PBEsol": 0.67, "RPBE": 0.72}, {"member": "Co (fcc)"}, {"member": "Cu (fcc)", "r²SCAN": 0.64, "PBEsol": 0.61, "RPBE": 0.56}, {"member": "Mo (bcc)", "r²SCAN": 1.2, "PBEsol": 1.18, "RPBE": 1.03}, {"member": "Rh (fcc)", "r²SCAN": 0.67, "PBEsol": 0.69, "RPBE": 0.63}, {"member": "Ag (fcc)", "r²SCAN": 0.4, "PBEsol": 0.38, "RPBE": 0.32}, {"member": "Ta (bcc)", "r²SCAN": 1.4, "PBEsol": 1.31, "RPBE": 1.2}, {"member": "W (bcc)", "r²SCAN": 1.16, "PBEsol": 1.15, "RPBE": 1.1}, {"member": "Ir (fcc)", "r²SCAN": 0.89, "PBEsol": 0.88, "RPBE": 0.82}, {"member": "Au (fcc)", "r²SCAN": 0.54, "PBEsol": 0.47, "RPBE": 0.52}]}, {"quantity": "segregation energy of the lowest state, in eV (negative where it's bound)", "methods_and_checks": [{"for": ["Al (fcc)", "Cu (fcc)", "Mo (bcc)", "Rh (fcc)", "Ag (fcc)", "Ta (bcc)", "W (bcc)", "Ir (fcc)", "Au (fcc)"], "about": "r²SCAN forms and saddles in the DFT code, from a learned potential's search, with the other methods as single points on those structures, scaled to their own lattices. They're at 0 K, with one defect in a small periodic cell. Each activation energy counts from the lowest state in its own cell, so a boundary that binds the mover can have a higher one than the crystal and still carry more. H, B, C, N and O were made to travel only as interstitials. This sort missed its lab check, of activation energies in metals. Differences between guests in one metal were off by 0.41 eV, or 148% of their measured size. Differences between metals' self-diffusion were off by 0.50 eV, or 54% of their measured size. Most guests' measurements are of the triple product, which includes segregation, and were compared with the route's top over the guest in the perfect crystal. The median of three of our higher-energy boundaries stood for a polycrystal. Each was taken in its easiest direction, though a real polycrystal needs the harder ones too."}, {"for": ["Co (fcc)"], "about": "Each activation energy counts from the lowest state in its own cell, so a boundary that binds the mover can have a higher one than the crystal and still carry more. H, B, C, N and O were made to travel only as interstitials. This sort missed its lab check, of activation energies in metals. Differences between guests in one metal were off by 0.41 eV, or 148% of their measured size. Differences between metals' self-diffusion were off by 0.50 eV, or 54% of their measured size. Most guests' measurements are of the triple product, which includes segregation, and were compared with the route's top over the guest in the perfect crystal. The median of three of our higher-energy boundaries stood for a polycrystal. Each was taken in its easiest direction, though a real polycrystal needs the harder ones too."}], "members": [{"member": "Al (fcc)", "r²SCAN": -0.33, "PBEsol": -0.2, "RPBE": -0.19}, {"member": "Co (fcc)"}, {"member": "Cu (fcc)", "r²SCAN": -0.92, "PBEsol": -0.88, "RPBE": -0.7}, {"member": "Mo (bcc)", "r²SCAN": -1.88, "PBEsol": -1.89, "RPBE": -1.7}, {"member": "Rh (fcc)", "r²SCAN": -1.34, "PBEsol": -1.31, "RPBE": -1.18}, {"member": "Ag (fcc)", "r²SCAN": -0.61, "PBEsol": -0.7, "RPBE": -0.48}, {"member": "Ta (bcc)", "r²SCAN": -0.52, "PBEsol": -0.53, "RPBE": -0.51}, {"member": "W (bcc)", "r²SCAN": -2.39, "PBEsol": -2.38, "RPBE": -2.27}, {"member": "Ir (fcc)", "r²SCAN": -1.52, "PBEsol": -1.68, "RPBE": -1.42}, {"member": "Au (fcc)", "r²SCAN": -0.71, "PBEsol": -0.87, "RPBE": -0.64}]}, {"quantity": "activation energy in the easiest direction less the perfect crystal's, in eV", "methods_and_checks": [{"for": ["Al (fcc)", "Cu (fcc)", "Mo (bcc)", "Rh (fcc)", "Ag (fcc)", "Ta (bcc)", "W (bcc)", "Ir (fcc)", "Au (fcc)"], "about": "r²SCAN forms and saddles in the DFT code, from a learned potential's search, with the other methods as single points on those structures, scaled to their own lattices. They're at 0 K, with one defect in a small periodic cell. Each activation energy counts from the lowest state in its own cell, so a boundary that binds the mover can have a higher one than the crystal and still carry more. H, B, C, N and O were made to travel only as interstitials. This sort missed its lab check, of activation energies in metals. Differences between guests in one metal were off by 0.41 eV, or 148% of their measured size. Differences between metals' self-diffusion were off by 0.50 eV, or 54% of their measured size. Most guests' measurements are of the triple product, which includes segregation, and were compared with the route's top over the guest in the perfect crystal. The median of three of our higher-energy boundaries stood for a polycrystal. Each was taken in its easiest direction, though a real polycrystal needs the harder ones too."}, {"for": ["Co (fcc)"], "about": "Each activation energy counts from the lowest state in its own cell, so a boundary that binds the mover can have a higher one than the crystal and still carry more. H, B, C, N and O were made to travel only as interstitials. This sort missed its lab check, of activation energies in metals. Differences between guests in one metal were off by 0.41 eV, or 148% of their measured size. Differences between metals' self-diffusion were off by 0.50 eV, or 54% of their measured size. Most guests' measurements are of the triple product, which includes segregation, and were compared with the route's top over the guest in the perfect crystal. The median of three of our higher-energy boundaries stood for a polycrystal. Each was taken in its easiest direction, though a real polycrystal needs the harder ones too."}], "members": [{"member": "Al (fcc)", "r²SCAN": -0.3, "PBEsol": -0.23, "RPBE": -0.19}, {"member": "Co (fcc)"}, {"member": "Cu (fcc)", "r²SCAN": -0.44, "PBEsol": -0.47, "RPBE": -0.3}, {"member": "Mo (bcc)", "r²SCAN": 0.41, "PBEsol": 0.39, "RPBE": 0.34}, {"member": "Rh (fcc)", "r²SCAN": -0.56, "PBEsol": -0.71, "RPBE": -0.51}, {"member": "Ag (fcc)", "r²SCAN": -0.23, "PBEsol": -0.28, "RPBE": -0.18}, {"member": "Ta (bcc)", "r²SCAN": -0.15, "PBEsol": -0.24, "RPBE": -0.19}, {"member": "W (bcc)", "r²SCAN": 0.33, "PBEsol": 0.39, "RPBE": 0.42}, {"member": "Ir (fcc)", "r²SCAN": -1.37, "PBEsol": -1.23, "RPBE": -1.19}, {"member": "Au (fcc)", "r²SCAN": -0.18, "PBEsol": -0.26, "RPBE": -0.14}]}, {"quantity": "activation energy of that mover's dilute flux in the easiest direction less the perfect crystal's, in eV (with the segregation energy counted)", "methods_and_checks": [{"for": ["Al (fcc)", "Cu (fcc)", "Mo (bcc)", "Rh (fcc)", "Ag (fcc)", "Ta (bcc)", "W (bcc)", "Ir (fcc)", "Au (fcc)"], "about": "r²SCAN forms and saddles in the DFT code, from a learned potential's search, with the other methods as single points on those structures, scaled to their own lattices. They're at 0 K, with one defect in a small periodic cell. Each activation energy counts from the lowest state in its own cell, so a boundary that binds the mover can have a higher one than the crystal and still carry more. H, B, C, N and O were made to travel only as interstitials. This sort missed its lab check, of activation energies in metals. Differences between guests in one metal were off by 0.41 eV, or 148% of their measured size. Differences between metals' self-diffusion were off by 0.50 eV, or 54% of their measured size. Most guests' measurements are of the triple product, which includes segregation, and were compared with the route's top over the guest in the perfect crystal. The median of three of our higher-energy boundaries stood for a polycrystal. Each was taken in its easiest direction, though a real polycrystal needs the harder ones too."}, {"for": ["Co (fcc)"], "about": "Each activation energy counts from the lowest state in its own cell, so a boundary that binds the mover can have a higher one than the crystal and still carry more. H, B, C, N and O were made to travel only as interstitials. This sort missed its lab check, of activation energies in metals. Differences between guests in one metal were off by 0.41 eV, or 148% of their measured size. Differences between metals' self-diffusion were off by 0.50 eV, or 54% of their measured size. Most guests' measurements are of the triple product, which includes segregation, and were compared with the route's top over the guest in the perfect crystal. The median of three of our higher-energy boundaries stood for a polycrystal. Each was taken in its easiest direction, though a real polycrystal needs the harder ones too."}], "members": [{"member": "Al (fcc)", "r²SCAN": -0.63, "PBEsol": -0.43, "RPBE": -0.39}, {"member": "Co (fcc)"}, {"member": "Cu (fcc)", "r²SCAN": -1.36, "PBEsol": -1.35, "RPBE": -1.0}, {"member": "Mo (bcc)", "r²SCAN": -1.47, "PBEsol": -1.51, "RPBE": -1.35}, {"member": "Rh (fcc)", "r²SCAN": -1.9, "PBEsol": -2.02, "RPBE": -1.69}, {"member": "Ag (fcc)", "r²SCAN": -0.84, "PBEsol": -0.98, "RPBE": -0.66}, {"member": "Ta (bcc)", "r²SCAN": -0.67, "PBEsol": -0.77, "RPBE": -0.69}, {"member": "W (bcc)", "r²SCAN": -2.05, "PBEsol": -1.99, "RPBE": -1.85}, {"member": "Ir (fcc)", "r²SCAN": -2.89, "PBEsol": -2.91, "RPBE": -2.61}, {"member": "Au (fcc)", "r²SCAN": -0.89, "PBEsol": -1.13, "RPBE": -0.78}]}]}